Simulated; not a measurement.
{"series": "Ordered monolayers: R = dodecyl; bare Pd(111); 4.36 molecules per nm²", "what_changes": "the head", "about": "These values are gathered from the members' own records, and the series may have further members that aren't given here. A pair of members is compared in the methods that have both. The methods disagree on it if two put it in opposite orders, each by more than any stated margin, and it's otherwise too close to tell if one is within that margin. Signs are counted likewise. A percentage is null where the mean size is within the margin. Agreement between methods doesn't show that they're right.", "quantities": [{"quantity": "the energy of the equation, per molecule, in eV", "methods_and_checks": ["Plane-wave PAW DFT in VASP 6.6.1, at 0 K with no vibrations. rev-vdW-DF2 relaxed the structures, and r²SCAN+rVV10, optB88-vdW and BEEF-vdW are single points on those. These calculations missed our marks against measured monolayers, as their changes of work function are off by 69 to 87%, mostly too negative, and their energies are unchecked. A second, harder search of 55 random layers found a packing over 0.1 eV lower for 3 of them, by up to 0.3 eV (16%). It moved their changes of work function, which depend strongly on the packing, by about 0.14 eV (12%) on average, and by up to 1.6 eV."], "members": [{"member": "R–COOH → RCOO* + ½ H₂", "rev-vdW-DF2": -1.24, "r²SCAN+rVV10": -1.43, "optB88-vdW": -1.73, "BEEF-vdW": -0.72}, {"member": "R–NH₂ → RNH₂*", "rev-vdW-DF2": -1.81, "r²SCAN+rVV10": -1.97, "optB88-vdW": -2.21, "BEEF-vdW": -1.18}, {"member": "R–PO(OH)₂ → RPO₃H* + ½ H₂", "note": "A run with spin in rev-vdW-DF2, on the relaxations' k-points, kept 0.5 μB a cell, which the values leave out.", "rev-vdW-DF2": -1.86, "r²SCAN+rVV10": -2.14, "optB88-vdW": -2.39, "BEEF-vdW": -1.06}, {"member": "R–SH → RS* + ½ H₂", "rev-vdW-DF2": -2.55, "r²SCAN+rVV10": -2.72, "optB88-vdW": -2.88, "BEEF-vdW": -1.83}], "agreement": {"margin": 0.1, "all methods": {"on_each_member's_sign": {"agree": 4, "disagree": 0}, "on_each_pair's_order": {"agree": 5, "disagree": 1}}, "r²SCAN+rVV10 against rev-vdW-DF2": {"on_each_member's_sign": {"agree": 4, "disagree": 0}, "on_each_pair's_order": {"agree": 5, "disagree": 0, "too_close_to_tell": 1}, "mean_difference": -0.2, "mean_absolute_difference_as_percent_of_the_mean_size": 10.7, "mean_absolute_difference_in_changes_between_members_as_percent_of_their_mean_size": 9.5}, "optB88-vdW against rev-vdW-DF2": {"on_each_member's_sign": {"agree": 4, "disagree": 0}, "on_each_pair's_order": {"agree": 5, "disagree": 0, "too_close_to_tell": 1}, "mean_difference": -0.438, "mean_absolute_difference_as_percent_of_the_mean_size": 23.5, "mean_absolute_difference_in_changes_between_members_as_percent_of_their_mean_size": 17.3}, "BEEF-vdW against rev-vdW-DF2": {"on_each_member's_sign": {"agree": 4, "disagree": 0}, "on_each_pair's_order": {"agree": 5, "disagree": 0, "too_close_to_tell": 1}, "mean_difference": 0.667, "mean_absolute_difference_as_percent_of_the_mean_size": 35.8, "mean_absolute_difference_in_changes_between_members_as_percent_of_their_mean_size": 23.4}}}, {"quantity": "the change of work function, in eV", "methods_and_checks": ["Plane-wave PAW DFT in VASP 6.6.1, at 0 K with no vibrations. rev-vdW-DF2 relaxed the structures, and r²SCAN+rVV10, optB88-vdW and BEEF-vdW are single points on those. These calculations missed our marks against measured monolayers, as their changes of work function are off by 69 to 87%, mostly too negative, and their energies are unchecked. A second, harder search of 55 random layers found a packing over 0.1 eV lower for 3 of them, by up to 0.3 eV (16%). It moved their changes of work function, which depend strongly on the packing, by about 0.14 eV (12%) on average, and by up to 1.6 eV."], "members": [{"member": "R–COOH → RCOO* + ½ H₂", "rev-vdW-DF2": -1.21, "r²SCAN+rVV10": -1.11, "optB88-vdW": -1.16, "BEEF-vdW": -0.98}, {"member": "R–NH₂ → RNH₂*", "rev-vdW-DF2": -2.99, "r²SCAN+rVV10": -2.98, "optB88-vdW": -2.99, "BEEF-vdW": -2.87}, {"member": "R–PO(OH)₂ → RPO₃H* + ½ H₂", "note": "A run with spin in rev-vdW-DF2, on the relaxations' k-points, kept 0.5 μB a cell, which the values leave out.", "rev-vdW-DF2": -1.62, "r²SCAN+rVV10": -1.49, "optB88-vdW": -1.56, "BEEF-vdW": -1.37}, {"member": "R–SH → RS* + ½ H₂", "rev-vdW-DF2": -1.68, "r²SCAN+rVV10": -1.6, "optB88-vdW": -1.66, "BEEF-vdW": -1.48}], "agreement": {"margin": 0.3, "all methods": {"on_each_member's_sign": {"agree": 4, "disagree": 0}, "on_each_pair's_order": {"agree": 5, "disagree": 0, "too_close_to_tell": 1}}, "r²SCAN+rVV10 against rev-vdW-DF2": {"on_each_member's_sign": {"agree": 4, "disagree": 0}, "on_each_pair's_order": {"agree": 5, "disagree": 0, "too_close_to_tell": 1}, "mean_difference": 0.08, "mean_absolute_difference_as_percent_of_the_mean_size": 4.3, "mean_absolute_difference_in_changes_between_members_as_percent_of_their_mean_size": 7.0}, "optB88-vdW against rev-vdW-DF2": {"on_each_member's_sign": {"agree": 4, "disagree": 0}, "on_each_pair's_order": {"agree": 5, "disagree": 0, "too_close_to_tell": 1}, "mean_difference": 0.0325, "mean_absolute_difference_as_percent_of_the_mean_size": 1.7, "mean_absolute_difference_in_changes_between_members_as_percent_of_their_mean_size": 3.9}, "BEEF-vdW against rev-vdW-DF2": {"on_each_member's_sign": {"agree": 4, "disagree": 0}, "on_each_pair's_order": {"agree": 5, "disagree": 0, "too_close_to_tell": 1}, "mean_difference": 0.2, "mean_absolute_difference_as_percent_of_the_mean_size": 10.7, "mean_absolute_difference_in_changes_between_members_as_percent_of_their_mean_size": 7.8}}}]}